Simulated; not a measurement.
{"material": "P-43n Ag₃PO₄(110) on P-4m2 InGaAs₂(100) [zincblende (110)]", "family": "junctions of semiconductors and insulators", "design": {"substrate": "InGaAs2", "film": "Ag3PO4", "fit": 1}, "method": "One abrupt interface between two stoichiometric slabs in vacuum, at 0 K, with the film strained to the substrate. Indices are on the axes of each space group's standard setting. Each crystal was relaxed beforehand in r²SCAN+rVV10 in VASP. The learned potential PET-MAD ranked its faces and endings, and with D3 chose the arrangement, and but for magnetic metals and some other magnets set the film's thinning and inner displacements and each slab's far face, which DFT holds as they are. r²SCAN+rVV10 in our DFT code (PAW, 480 eV, dipole correction) relaxed up to 6 Å on each side of the interface, and the same atoms of each slab alone, for up to three pairs of endings. The values are those of the pair with the highest work of separation less the cost of its two cuts, which is the potential's less what the bare slabs gain in DFT. Band edges are those of the unstrained bulk crystals in HSE06, plus any spin–orbit shift from r²SCAN in VASP, lined up by the atoms' potentials in each slab's middle, and followed to the interface along any field there.", "check_against_measurements": {"summary": "The valence offsets were compared with published measurements on 103 pairs, whatever face was measured, and the conduction offsets on 40, many of them derived from measured gaps. They were 0.91 and 0.93 eV off (root mean square). Half of the valence offsets were within 0.38 eV, but 19 missed by over 1 eV, and the worst by 3.9 eV. Sorted afterwards, those with a face that is said to be made neutral by a partly filled plane, or with a warning of a field, did no better than predicting no change, and those with a gap of over 6 eV were about 1.2 eV off. The work and the dipole are unchecked. About a fifth of the library was added after this comparison: most of its magnets, ordered alloys and semimetals, every crystal of over 24 atoms, and those with Pr, Nd or a noble gas.", "properties": {"valence offset": {"bar": "missed, with a mean error in a change of 0.92 eV, against a bar of 0.35 and 1.76 for predicting no change", "least_change_taken_as_resolved": "0.95 eV"}, "conduction offset": {"bar": "missed, with a mean error in a change of 0.70 eV, against a bar of 0.35 and 1.42 for predicting no change", "least_change_taken_as_resolved": "0.95 eV"}}}, "warnings": ["Under this face, InGaAs₂'s ordered cell has planes with unlike shares of In and Ga, where a random alloy's are alike. So its bare levels and the values belong to this ordering and ending, and needn't be the alloy's.", "InGaAs₂ is a small ordered cell, which stands for a crystal whose mixed atoms are usually disordered. Its gap and band edges may differ from a random one's by a few tenths of an eV.", "Nothing tests how far the two crystals would react in time, or whether this interface could be grown. Other faces, endings or oxygen contents can give very different values."], "caution": "Some of these results are doubtful; see the notes after them.", "substrate": {"formula": "InGaAs2", "space_group": "P-4m2", "lattice_lengths_A": [4.129, 4.129, 5.929], "face": "(100)", "cells_in_the_ending": 1, "outer_planes_before_relaxing": "GaAs, InAs at 2.1 Å", "on_the_relaxed_bare_face": "each element's outermost atom lies at a depth of 0.0 Å for As, 0.8 Å for Ga and 2.2 Å for In", "hse06_gap_eV": 0.56, "r2scan_rvv10_gap_without_spin_orbit_coupling_eV": 0.33, "spin_orbit_coupling_included": true, "bare_ionisation_energy_eV": 5.18, "bare_electron_affinity_eV": 4.62}, "film": {"formula": "Ag3PO4", "space_group": "P-43n", "lattice_lengths_A": [5.982, 5.982, 5.982], "face": "(110)", "cells_in_the_ending": 1, "outer_planes_before_relaxing": "Ag, Ag₂O₂ at 1.0 Å, P₂O₄ at 2.1 Å (the cut goes through a plane of Ag₂, and leaves it partly filled, with Ag)", "on_the_relaxed_bare_face": "each element's outermost atom lies at a depth of 0.0 Å for Ag, 0.2 Å for O and 1.3 Å for P", "note": "The lattice lengths are the unstrained crystal's, and the bare levels the strained film's.", "hse06_gap_eV": 1.77, "r2scan_rvv10_gap_without_spin_orbit_coupling_eV": 0.56, "spin_orbit_coupling_included": true, "bare_ionisation_energy_eV": 6.31, "bare_electron_affinity_eV": 4.54}, "fit": "1 cell of Ag₃PO₄(110) on 2 of InGaAs₂(100), with [001] along [001], in 49.0 Å² and 144 atoms; the film is strained by −0.9% and −2.4% in the plane and +2.8% along its normal", "values": {"valence_offset_eV": -0.75, "conduction_offset_eV": 0.46, "work_of_separation_J_per_m2": 1.13, "shortest_distance_across_A": 1.92, "interface_dipole_eV": 0.38, "alignment": "straddling (type I), with the lower conduction edge in InGaAs₂ and the higher valence edge in InGaAs₂"}, "standard_errors": {"work_of_separation_J_per_m2": 0.02, "valence_offset_eV": 0.19, "conduction_offset_eV": 0.19, "interface_dipole_eV": 0.08, "shortest_distance_across_A": 0.12}, "definitions": {"valence_offset_eV": "The film's valence edge less the substrate's.", "conduction_offset_eV": "The film's conduction edge less the substrate's.", "work_of_separation_J_per_m2": "The energy to part the interface into two relaxed slabs, with the film still strained.", "shortest_distance_across_A": "The shortest distance between an atom of the substrate and one of the film.", "interface_dipole_eV": "How far joining raises the film's levels against the substrate's, from where a common vacuum level puts them.", "standard_errors": "Rough allowances for tied endings, a field in a slab, charge in r²SCAN's bands or a semimetal's gap on the k-mesh. They aren't statistical, and leave out the method's own error."}, "search": ["the learned potential PET-MAD, with D3's dispersion, relaxed 32 placings of 2 pairs of endings, and has a work of separation of 1.06 J/m² for this one", "InGaAs₂ ends, before relaxing and in one cell of its face, in GaAs, InAs at 2.1 Å", "Ag₃PO₄ ends, before relaxing and in one cell of its face, in Ag, Ag₂O₂ at 1.0 Å, P₂O₄ at 2.1 Å (the cut goes through a plane of Ag₂, and leaves it partly filled, with Ag)", "InGaAs₂'s indices are on its ordered cell's axes, and its (100) is the (110) face of its parent zincblende"], "other_endings": ["in the same DFT with InGaAs₂ ending in InAs, GaAs at 2.1 Å, which ranks 0.03 J/m² behind: valence offset −1.13 eV, conduction offset +0.08 eV, dipole +0.23 eV and work of separation 1.10 J/m², with a bare ionisation energy of 4.94 eV for InGaAs₂ and O–In nearest across (its joined cell's furthest atom, of O, moved 1.05 Å; less sure, for a rearranged bare slab)", "another pair of endings ties with the first, in this ranking or in the potential's alone, so its values could have come first"], "bonding": "shortest distance across 1.92 Å (O–Ga, the film's atom first); contacts within 1.17 times their covalent radii and 0.7 Å of both atoms' shortest: O–Ga 2.0 per nm² at 1.92 Å, Ag–As 6.1 per nm² at 2.47–2.66 Å, Ag–Ga 2.0 per nm² at 2.61 Å", "structure": {"cell_A": [[0.0, 5.929, 0.0], [-8.257, 0.0, 0.0], [0.0, 0.0, 64.0]], "symbols": "In As Ga As In As Ga As In As Ga As In As Ga As In As Ga As In As Ga As In As Ga As In As Ga As In As Ga As In As Ga As In As Ga As In As Ga As Ag O O Ag Ag P P O O O O Ag Ag O O Ag Ag O O Ag Ag P P O O O O Ag Ag O O Ag Ag O O Ag Ag P P O O O O Ag Ag O O Ag Ag O O Ag Ag P P O O O O Ag Ag O O Ag Ag O O Ag Ag P P O O O O Ag Ag O O Ag Ag O O Ag Ag P P O O O O Ag Ag O O Ag", "substrate_atoms": 48, "positions_from_the_learned_potential_A": [[-4.13, 5.51, 7.9], [-2.07, 4.1, 7.26], [-2.06, 2.98, 9.46], [-4.13, 1.6, 9.51], [-4.13, 5.92, 11.6], [-2.06, 4.31, 11.57], [-2.06, 2.96, 13.65], [-4.13, 1.6, 13.65], [-4.13, 0.0, 15.71], [-2.06, 4.33, 15.71], [-2.06, 2.96, 17.78], [-4.13, 1.6, 17.78], [-4.13, 0.0, 19.84], [-2.06, 4.33, 19.84], [-2.06, 2.96, 21.9], [-4.13, 1.6, 21.9], [-4.13, 0.0, 23.97], [-2.06, 4.33, 23.97], [-2.08, 2.97, 26.04], [-4.13, 1.58, 26.05], [-4.11, 0.04, 28.17], [-2.08, 4.35, 28.11], [-2.15, 2.86, 30.05], [-4.18, 1.54, 30.3], [-0.01, 5.51, 7.9], [-6.2, 4.1, 7.26], [-6.19, 2.98, 9.46], [-8.26, 1.6, 9.51], [-8.26, 5.92, 11.6], [-6.19, 4.31, 11.57], [-6.19, 2.96, 13.65], [0.0, 1.6, 13.65], [0.0, 0.0, 15.71], [-6.19, 4.33, 15.71], [-6.19, 2.96, 17.78], [0.0, 1.6, 17.78], [0.0, 0.0, 19.84], [-6.19, 4.33, 19.84], [-6.19, 2.96, 21.9], [0.0, 1.6, 21.9], [0.0, 0.0, 23.97], [-6.19, 4.33, 23.97], [-6.19, 2.94, 25.99], [-0.01, 1.59, 26.05], [-0.01, 5.92, 28.13], [-6.18, 4.35, 28.03], [-6.23, 2.64, 29.72], [-0.09, 1.51, 30.31], [-3.39, 2.69, 56.74], [-5.69, 2.17, 56.46], [-1.94, 4.62, 56.53], [-0.8, 2.83, 55.94], [-6.57, 0.18, 56.11], [-5.93, 3.09, 55.25], [-1.88, 5.73, 55.47], [-3.14, 0.69, 55.49], [-0.63, 0.69, 55.66], [-7.11, 4.06, 55.49], [-4.68, 3.93, 54.93], [-4.76, 0.25, 53.97], [-3.02, 2.89, 53.89], [-6.25, 2.19, 54.0], [-1.77, 5.06, 54.04], [-8.21, 1.92, 53.18], [-7.99, 4.93, 53.18], [-1.89, 2.07, 52.16], [-5.96, 5.08, 52.19], [-5.13, 2.92, 51.97], [-2.75, 5.84, 52.02], [-1.86, 2.99, 50.9], [-5.99, 0.03, 50.9], [-7.25, 0.92, 50.93], [-4.73, 0.92, 50.87], [-3.12, 3.89, 50.87], [-0.59, 3.88, 50.93], [-0.85, 5.91, 49.78], [-6.98, 2.95, 49.79], [-1.84, 2.1, 49.63], [-6.01, 5.07, 49.64], [-3.93, 1.48, 48.73], [-3.93, 4.45, 48.73], [-6.01, 2.1, 47.82], [-1.84, 5.06, 47.82], [-0.84, 2.95, 47.68], [-6.99, 5.91, 47.67], [-5.99, 2.99, 46.55], [-1.86, 0.03, 46.55], [-3.13, 0.92, 46.58], [-0.6, 0.92, 46.53], [-7.25, 3.89, 46.52], [-4.72, 3.88, 46.58], [-4.98, 5.91, 45.43], [-2.85, 2.95, 45.44], [-5.96, 2.1, 45.28], [-1.89, 5.07, 45.29], [-8.06, 1.48, 44.38], [-8.06, 4.45, 44.38], [-1.88, 2.1, 43.47], [-5.97, 5.06, 43.47], [-4.97, 2.95, 43.33], [-2.86, 5.91, 43.32], [-1.86, 2.99, 42.2], [-5.99, 0.03, 42.2], [-7.25, 0.92, 42.23], [-4.73, 0.92, 42.18], [-3.12, 3.89, 42.17], [-0.59, 3.88, 42.23], [-0.85, 5.91, 41.08], [-6.98, 2.95, 41.09], [-1.84, 2.1, 40.93], [-6.01, 5.07, 40.94], [-3.93, 1.48, 40.03], [-3.93, 4.45, 40.03], [-6.01, 2.1, 39.12], [-1.84, 5.06, 39.12], [-0.84, 2.95, 38.98], [-6.99, 5.91, 38.97], [-5.99, 2.99, 37.85], [-1.86, 0.03, 37.85], [-3.13, 0.92, 37.88], [-0.6, 0.92, 37.83], [-7.25, 3.89, 37.82], [-4.72, 3.88, 37.88], [-5.03, 5.91, 36.74], [-2.89, 2.82, 36.45], [-6.0, 2.08, 36.61], [-1.91, 5.05, 36.6], [-8.06, 1.0, 35.73], [-8.22, 3.85, 35.73], [-1.92, 1.67, 33.13], [-6.09, 4.71, 35.0], [-5.1, 2.69, 34.41], [-2.48, 0.31, 34.79], [-1.92, 3.19, 33.2], [-5.97, 5.64, 33.77], [-7.17, 0.72, 33.75], [-4.67, 0.55, 33.86], [-2.95, 3.77, 34.18], [-0.52, 3.78, 33.53], [-0.4, 5.68, 32.07], [-7.05, 2.8, 32.21], [-2.24, 3.78, 31.75], [-5.96, 4.79, 32.48], [-3.68, 5.56, 31.79]], "relaxed_positions_A": [[-4.13, 5.51, 7.9], [-2.07, 4.1, 7.26], [-2.06, 2.98, 9.46], [-4.13, 1.6, 9.51], [-4.13, 5.92, 11.6], [-2.06, 4.31, 11.57], [-2.06, 2.96, 13.65], [-4.13, 1.6, 13.65], [-4.13, 0.0, 15.71], [-2.06, 4.33, 15.71], [-2.06, 2.96, 17.78], [-4.13, 1.6, 17.78], [-4.13, 0.0, 19.84], [-2.06, 4.33, 19.84], [-2.06, 2.96, 21.9], [-4.13, 1.6, 21.9], [-4.13, 0.0, 23.97], [-2.06, 4.33, 23.97], [-2.07, 2.98, 26.05], [-4.13, 1.59, 26.04], [-4.12, 0.04, 28.17], [-2.07, 4.35, 28.12], [-2.13, 2.84, 30.07], [-4.17, 1.53, 30.3], [-0.01, 5.51, 7.9], [-6.2, 4.1, 7.26], [-6.19, 2.98, 9.46], [-8.26, 1.6, 9.51], [-8.26, 5.92, 11.6], [-6.19, 4.31, 11.57], [-6.19, 2.96, 13.65], [0.0, 1.6, 13.65], [0.0, 0.0, 15.71], [-6.19, 4.33, 15.71], [-6.19, 2.96, 17.78], [0.0, 1.6, 17.78], [0.0, 0.0, 19.84], [-6.19, 4.33, 19.84], [-6.19, 2.96, 21.9], [0.0, 1.6, 21.9], [0.0, 0.0, 23.97], [-6.19, 4.33, 23.97], [-6.2, 2.95, 26.0], [-0.01, 1.59, 26.05], [0.0, 5.93, 28.14], [-6.18, 4.35, 28.04], [-6.22, 2.65, 29.76], [-0.07, 1.5, 30.32], [-3.39, 2.66, 56.72], [-5.69, 2.14, 56.44], [-1.94, 4.59, 56.51], [-0.8, 2.8, 55.92], [-6.57, 0.15, 56.1], [-5.94, 3.06, 55.23], [-1.88, 5.7, 55.45], [-3.14, 0.66, 55.47], [-0.63, 0.67, 55.64], [-7.11, 4.03, 55.47], [-4.68, 3.91, 54.91], [-4.76, 0.22, 53.95], [-3.02, 2.87, 53.88], [-6.25, 2.17, 53.98], [-1.77, 5.03, 54.02], [-8.21, 1.89, 53.16], [-7.99, 4.9, 53.16], [-1.89, 2.04, 52.14], [-5.97, 5.06, 52.17], [-5.13, 2.9, 51.95], [-2.76, 5.81, 52.0], [-1.86, 2.96, 50.88], [-5.99, 0.0, 50.88], [-7.26, 0.9, 50.91], [-4.73, 0.89, 50.86], [-3.13, 3.86, 50.85], [-0.6, 3.85, 50.91], [-0.85, 5.89, 49.76], [-6.99, 2.92, 49.77], [-1.84, 2.07, 49.61], [-6.02, 5.04, 49.62], [-3.93, 1.46, 48.71], [-3.93, 4.42, 48.71], [-6.01, 2.08, 47.8], [-1.84, 5.04, 47.8], [-0.84, 2.92, 47.66], [-6.99, 5.89, 47.65], [-5.99, 2.96, 46.53], [-1.87, 0.0, 46.53], [-3.13, 0.9, 46.56], [-0.6, 0.89, 46.51], [-7.25, 3.86, 46.5], [-4.73, 3.85, 46.56], [-4.98, 5.89, 45.41], [-2.86, 2.92, 45.42], [-5.97, 2.07, 45.26], [-1.89, 5.04, 45.27], [-8.06, 1.46, 44.36], [-8.06, 4.42, 44.36], [-1.89, 2.08, 43.45], [-5.97, 5.04, 43.45], [-4.97, 2.92, 43.31], [-2.86, 5.89, 43.3], [-1.86, 2.96, 42.18], [-5.99, 0.0, 42.18], [-7.26, 0.9, 42.21], [-4.73, 0.89, 42.16], [-3.13, 3.86, 42.15], [-0.6, 3.85, 42.21], [-0.85, 5.89, 41.06], [-6.99, 2.92, 41.07], [-1.84, 2.07, 40.91], [-6.02, 5.04, 40.92], [-3.93, 1.46, 40.01], [-3.93, 4.42, 40.01], [-6.01, 2.08, 39.1], [-1.84, 5.04, 39.1], [-0.84, 2.92, 38.96], [-6.99, 5.89, 38.95], [-5.99, 2.96, 37.83], [-1.87, 0.0, 37.83], [-3.13, 0.9, 37.86], [-0.6, 0.89, 37.81], [-7.25, 3.86, 37.8], [-4.73, 3.85, 37.86], [-5.05, 5.89, 36.75], [-2.87, 2.82, 36.5], [-5.99, 2.06, 36.58], [-1.92, 5.02, 36.58], [-8.06, 1.0, 35.71], [-8.22, 3.86, 35.71], [-1.95, 1.64, 33.14], [-6.08, 4.72, 34.96], [-5.06, 2.69, 34.43], [-2.51, 0.28, 34.78], [-1.93, 3.16, 33.22], [-5.97, 5.64, 33.73], [-7.18, 0.72, 33.73], [-4.67, 0.55, 33.8], [-2.94, 3.75, 34.19], [-0.52, 3.73, 33.53], [-0.45, 5.68, 32.09], [-7.02, 2.79, 32.24], [-2.26, 3.75, 31.76], [-5.96, 4.8, 32.43], [-3.64, 5.55, 31.78]], "largest_force_eV_per_A": 0.039}, "notes_on_the_results": {"warnings": ["Ag₃PO₄'s bare levels, and so the dipole, are those of its partly filled plane, and may be far from a real surface's. So may the line-up, where the crystals hardly bond.", "The joined cell has rearranged, moving an atom of O in Ag₃PO₄ by 1.8 Å, and another search could end elsewhere.", "Alone, the slab of Ag₃PO₄ has rearranged, moving an atom of Ag by 1.5 Å, much as in the joined cell. Its bare levels are that slab's, and the work is measured against it."]}, "run_times": ["structure search with the learned potential PET-MAD and D3 (144 atoms): 324 s on 16 vCPUs (Intel Xeon).", "r²SCAN+rVV10 potentials and edges of a bulk crystal in our DFT code, 2 runs (4 to 16 atoms): 6 to 12 s each on 16 vCPUs (AMD EPYC, Intel Xeon).", "HSE06 band edges of a bulk crystal in our DFT code, 2 runs (4 to 16 atoms): 7 to 15 s each on 16 vCPUs (AMD EPYC).", "r²SCAN+rVV10 relaxation of a slab in our DFT code, 5 runs (48 to 144 atoms): 41 to 576 s each on 16 vCPUs (AMD EPYC).", "r²SCAN+rVV10 single point of a slab in our DFT code, 5 runs (48 to 144 atoms): 61 to 348 s each on 16 vCPUs (AMD EPYC)."]}